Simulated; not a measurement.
{"formula": "Ba3WO5Br2", "space_group": "Cmcm", "property": "effective masses", "method": {"name": "r²SCAN without spin–orbit coupling or phonons, as the bare bands' conductivity masses, averaged over each edge's carriers at 300 K", "program": "The DFT code and BoltzTraP2 26.3.1", "known_error": "In our tests against HSE06 with spin–orbit coupling, r²SCAN's mean masses were 8% off for the electrons of 12 semiconductors and 13% off for the holes of nine, which were mostly too light."}, "notes": ["A carrier's mass is the harmonic mean over directions.", "The distance to the next band is the least at one k-point, among the states within 0.1 eV of the edge.", "Values are capped at 50 mₑ. A heavier mass is only rough, and the interpolation's noise can make it far too light.", "Coordinates of k are in the reciprocal axes of the conventional cell.", "The remaining notes are on the crystal's structure and ground state.", "In a wide-gap oxide of Ti, V, Nb, Ta, Mo or W, the gap in r²SCAN is typically 0 to 15% below the measured edge of absorption, by our tests."], "values": {"electron_mass_mₑ": 3.0, "electron_masses_by_direction_mₑ": {"along a": 1.8, "along c": 2.3, "along b": "over 50"}, "electron_density_of_states_mass_mₑ": 4.6, "effective_density_of_conduction_states_at_300_K_per_cm3": 2.5e+20, "conduction_bottom_at": "near k = (0, 0.51, 0)", "distance_to_the_next_conduction_band_eV": 0.01, "hole_mass_mₑ": 2.8, "hole_masses_by_direction_mₑ": {"along a": 1.7, "along c": 2.1, "along b": "over 50"}, "hole_density_of_states_mass_mₑ": 4.0, "effective_density_of_valence_states_at_300_K_per_cm3": 2e+20, "valence_top_at": "Γ", "distance_to_the_next_valence_band_eV": 0.07}, "structure": {"cell": {"a": 5.909, "b": 14.09, "c": 11.705}, "sites": [["Ba", "4c", 0, 0.1052, 0.25], ["Ba", "8f", 0, 0.3448, 0.0374], ["W", "4c", 0, 0.7611, 0.25], ["O", "4c", 0, 0.8843, 0.25], ["O", "16h", 0.2203, 0.2739, 0.6383], ["Br", "4a", 0, 0, 0], ["Br", "4c", 0, 0.507, 0.25]], "relaxed_in": "r²SCAN", "starting_structure": "a guess, made by putting other elements into another crystal's structure, and relaxing or resizing it with learned potentials"}, "ground_state": {"method": "r²SCAN", "program": "dft", "energy_above_hull_meV_per_atom": 0, "magnetic_order": "none"}, "notes_on_the_results": {"notes": ["The conduction band comes within 0.02 eV of its bottom at Γ too.", "Electrons, whose edge lies at a point near k = (0, 0.51, 0): 1.76 mₑ along a, 2.29 along c and 130 along b, with a harmonic mean of 2.97. Their band comes within 0.02 eV of that edge at Γ, where the gap counts as direct. Their density-of-states mass, with all bands and valleys, is 4.62 mₑ. At the edge's own wavevector, the next band lies 0.21 eV higher. Among the states within 0.1 eV of the edge, that vertical distance falls to about 0.01 eV.", "Holes, whose edge lies at Γ: 1.67 mₑ along a, 2.14 along c and 140 along b, with a harmonic mean of 2.79. Their density-of-states mass, with all bands and valleys, is 3.98 mₑ. At the edge's own wavevector, the next band lies 0.31 eV lower. Among the states within 0.1 eV of the edge, that vertical distance falls to about 0.07 eV."]}, "run_times": {"this_property": ["r²SCAN single point with band energies, 6 runs (22 atoms, 24 k-points): from 7 s (bands at 28 k-points) to 63 s (bands at 320 k-points) on 16 vCPUs, summing to 2.5 min.", "r²SCAN single point with band energies (22 atoms, 24 k-points, bands at 2 k-points): 23 s on 4 vCPUs (Intel Xeon).", "BoltzTraP2, band interpolation and Boltzmann transport (22 atoms, 7 bands, 501 irreducible k-points): 10 s on 4 vCPUs (AMD EPYC).", "Together these used 43 vCPU-minutes."]}}